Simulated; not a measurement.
{"property": "ideal shear strength", "host": "NiAl3", "host_structure": "cementite-type", "load": "shear on (0 1 0) along [1 0 0]", "series": ["Ideal strengths of cementite-type NiAl3", "The ideal strength of cementite-type crystals in shear on (0 1 0) along [1 0 0]"], "definition": "The crystal's (0 1 0) planes, whose normal is z, are sheared evenly towards [1 0 0], which is x, with its atoms and the other five stresses relaxed. The ideal strength is the first peak of the true stress against the engineering strain, along a path that keeps the cell's periodicity and the symmetry that the load leaves. It is an upper bound for a crystal with no defects, and real ones usually fail far below it.", "method": "r²SCAN, PBEsol and RPBE each relaxed the crystal and followed its own path, in VASP 6.6.1 (a patched build), in a cell of 16 atoms with 432 k-points and Methfessel–Paxton smearing of 0.2 eV. All values are from plane waves to 600 eV and the PAW datasets Ni_sv_GW and Al. Stresses were corrected for the basis's Pulay stress. An optimiser of ours relaxed whatever the load's symmetry leaves free, until what was left should change the stress by about 1% or 0.02 GPa, though a point, even the peak, can be some 6% high where the crystal is about to give way. The highest point was then nudged, within that symmetry, and relaxed again more tightly. A fall of under 2% or 0.12 GPa isn't counted as a peak. The peak is the highest calculated point, so its strain can be off by half a step, and its stress can be about 2% low. The runs had no spin, and at the highest stress a start from parallel moments found no lower state. r²SCAN's path was tested near its highest stress, and further back if it was unstable there. The test took the phonons by finite displacements (Phonopy), at Γ alone, and long waves in every direction from the elastic constants under that stress. It misses instabilities at other wavevectors, and any that has healed by that strain. Wavevectors are in the conventional cell's reciprocal vectors. There is no spin–orbit coupling, zero-point motion or temperature.", "known_errors": "On the cases calculated so far, the main method missed its check against published measurements, most of them taken from abstracts or at second hand: a crystal's lowest limit in shear differed from the stress at an indenter's first pop-in by 38% (1.9 GPa) at the median of 22 crystals, and was the higher in 12, and the order was right in 83% of the pairs whose measurements differ by over 30%. In a sample of cases, a finer k-mesh with less smearing moved most peaks by under 1%, but several metals' by up to 7%. Where a curve pauses, the mesh can also decide whether that pause counts as the first peak, and so change the value severalfold. Single points in a second code, our DFT code, on the same structures gave most peak stresses within 2%, and all over 1 GPa within 6%. A metal's first slope is less certain than its peak. ", "peak_stress_GPa": {"r2SCAN": 11.8, "PBEsol": 10.8, "RPBE": 9.23}, "agreement": "The methods span 2.57 GPa, or 24% of their mean size.", "strain_at_the_peak_percent": {"r2SCAN": 21.0, "PBEsol": 21.0, "RPBE": 20.1}, "how_the_path_ends": {"r2SCAN, PBEsol and RPBE": "The stress passes through a smooth peak."}, "earlier_instability": "In r²SCAN no tested phonon or long wave is clearly unstable at a strain of 21.0%, where the stress is 100% of its highest.", "peak_stress_over_modulus_under_this_load_r2SCAN": 0.173, "unstrained_crystal": {"space_group": "Pnma (62)", "conventional_cell_to_which_the_indices_refer": {"r2SCAN": {"a_ang": 6.576, "b_ang": 7.302, "c_ang": 4.758}, "PBEsol": {"a_ang": 6.574, "b_ang": 7.325, "c_ang": 4.777}, "RPBE": {"a_ang": 6.663, "b_ang": 7.445, "c_ang": 4.846}}, "modulus_under_this_load_from_the_elastic_constants_r2SCAN_GPa": 68, "the_same_from_a_parabola_through_the_path's_first_three_points_r2SCAN_GPa": 69, "structure_r2SCAN": {"cell_ang": [[6.576, 0.0, 0.0], [0.0, 0.0, 7.302], [0.0, -4.758, 0.0]], "atoms_ang": ["Ni 5.723 -4.492 1.825", "Ni 4.142 -2.113 5.476", "Ni 0.853 -0.266 5.476", "Ni 2.435 -2.645 1.825", "Al 0.062 -1.980 1.825", "Al 3.227 -4.359 5.476", "Al 6.515 -2.777 5.476", "Al 3.350 -0.399 1.825", "Al 1.123 -4.118 0.413", "Al 2.166 -1.740 6.889", "Al 5.454 -0.639 4.064", "Al 4.411 -3.018 3.238", "Al 5.454 -0.639 6.889", "Al 4.411 -3.018 0.413", "Al 1.123 -4.118 3.238", "Al 2.166 -1.740 4.064"]}}, "path_r2SCAN": {"columns": ["strain_percent", "stress_GPa", "energy_meV_per_atom", "volume_change_percent", "strain_along_z_percent", "the_Ni–Al_bond_that_stretches_most_ang"], "rows": ["0.0 | 0.0 | 0.0 | 0.0 | 0.0 | 2.457", "1.4 | 0.96 | 0.6 | 0.0 | 0.0 | 2.468", "3.5 | 2.37 | 3.7 | 0.1 | 0.0 | 2.487", "7.0 | 4.82 | 14.9 | 0.4 | 0.0 | 2.524", "10.5 | 7.4 | 34.1 | 0.8 | 0.0 | 2.568", "14.0 | 9.58 | 61.0 | 1.4 | 0.2 | 2.621", "17.5 | 11.1 | 93.8 | 2.1 | 0.8 | 2.689", "21.0 | 11.8 | 130.1 | 2.9 | 1.7 | 2.799", "22.8 | 11.7 | 148.9 | 3.4 | 2.2 | 2.865", "24.5 | 11.0 | 166.8 | 3.8 | 3.0 | 2.96"]}, "tests_of_stability_r2SCAN": {"columns": ["strain_percent", "lowest_phonon", "stiffness_of_the_softest_long_wave_GPa"], "rows": ["21.0 | 2.40 THz at Γ | 1.9"]}, "path_PBEsol_strain_percent_and_stress_GPa": "0.0 0.0; 1.4 1.01; 3.5 2.51; 7.0 5.03; 10.5 7.46; 14.0 9.27; 17.5 10.4; 21.0 10.8; 22.8 10.6; 24.5 9.73", "path_RPBE_strain_percent_and_stress_GPa": "0.0 0.0; 1.4 0.89; 3.5 2.21; 7.0 4.41; 10.5 6.53; 14.0 8.05; 17.5 8.95; 20.1 9.23; 21.0 9.21; 21.9 9.15; 22.8 8.89; 24.5 7.98", "at_the_highest_stress_r2SCAN": {"space_group": "P2_1/c (14)", "stresses_xx_yy_zz_yz_xz_xy_GPa_tension_positive": [0.0, -0.01, -0.01, 0.0, 11.8, 0.0], "bonds_in_the_cell_with_their_lengths_unstrained_and_here_ang": ["4 Ni–Al: 2.46 to 2.80", "4 Ni–Al: 2.43 to 2.61", "4 Al–Al: 2.77 to 2.95", "4 Al–Al: 2.82 to 2.98", "2 Al–Al: 2.71 to 2.86", "4 Al–Al: 2.73 to 2.88", "4 Ni–Al: 2.43 to 2.51", "10 more sets", "4 Ni–Al: 2.46 to 2.34", "2 Al–Al: 2.71 to 2.56", "4 Ni–Al: 2.43 to 2.28"], "new_neighbours_ang": ["4 Al–Al: 2.75"], "structure": {"cell_ang": [[6.585, 0.0, 0.0], [1.533, 0.0, 7.424], [0.0, -4.811, 0.0]], "atoms_ang": ["Ni 6.000 -4.603 1.861", "Ni 5.411 -2.198 5.564", "Ni 2.118 -0.208 5.564", "Ni 2.708 -2.613 1.861", "Al 0.291 -2.049 1.665", "Al 4.535 -4.455 5.760", "Al 7.828 -2.761 5.760", "Al 3.583 -0.356 1.665", "Al 1.224 -4.206 0.422", "Al 3.602 -1.801 7.002", "Al 6.417 -0.802 4.062", "Al 4.993 -3.208 3.362", "Al 6.894 -0.605 7.002", "Al 4.516 -3.010 0.422", "Al 1.701 -4.008 3.362", "Al 3.125 -1.603 4.062"]}}, "run_times": ["r²SCAN relaxation of the crystal, in VASP (16 atoms): 3,705 s on 32 vCPUs (AMD EPYC).", "r²SCAN relaxations along the path, in VASP, 5 runs (16 atoms): 1,448 to 2,079 s each on 32 vCPUs (AMD EPYC, Intel Xeon).", "r²SCAN single point at the peak, and a trial of moments, in VASP (16 atoms): 1,286 s on 32 vCPUs (AMD EPYC).", "r²SCAN phonons and stiffness of the unstrained crystal, in VASP (16 atoms): 7,129 s on 32 vCPUs (AMD EPYC).", "r²SCAN phonons and stiffness of the strained crystal, in VASP (16 atoms): 8,284 s on 32 vCPUs (AMD EPYC).", "PBEsol relaxation of the crystal, in VASP (16 atoms): 591 s on 32 vCPUs (AMD EPYC).", "PBEsol relaxations along the path, in VASP, 2 runs (16 atoms): 1,336 to 1,434 s each on 32 vCPUs (AMD EPYC).", "RPBE relaxation of the crystal, in VASP (16 atoms): 1,046 s on 32 vCPUs (AMD EPYC).", "RPBE relaxations along the path, in VASP, 5 runs (16 atoms): 1,264 to 1,830 s each on 32 vCPUs (AMD EPYC, Intel Xeon)."]}